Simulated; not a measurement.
{"series": "Bi clusters on bare RuO₂(110)", "what_changes": "the number of atoms", "about": "These values are gathered from the members' own records, and the series may have further members that aren't given here. A pair of members is compared in the methods that have both. The methods disagree on it if two put it in opposite orders, each by more than any stated margin, and it's otherwise too close to tell if one is within that margin. Signs are counted likewise. A percentage is null where the mean size is within the margin. Agreement between methods doesn't show that they're right.", "quantities": [{"quantity": "binding of the last atom, against a lone adatom, in eV", "methods_and_checks": ["Slab DFT in our DFT code, on the lowest flat and heaped clusters that a search with learned potentials and DFT found. Each semilocal method relaxed those, and any hybrid's or VASP's values are single points. A positive binding is a gain. One that breaks or much stretches a bond of the slab counts as reacted, and is used only where no other was found, or where most clusters react. A cluster is heaped if an atom sits on top of others, or stands over 1.2 Å above one and clearly further from the slab, so an upright one counts. Any other is called flat, and can be tilted, puckered or even three-dimensional. Either may be a saddle. This method missed our own marks against measurements. In r²SCAN+rVV10, dimers' binding on metals had a median error of 47% (0.09 eV; always guessing the measured median gives 34%), too strong in 6 of 14, with the right sign in 10 of 11 changes over 0.1 eV. Lone atoms' binding, nearly all on metals, had a median error of 26% (0.53 eV; always guessing the measured median gives 15%), too strong in 21 of 26, with the right sign in 48 of 62 changes over 0.1 eV. Whether the flat cluster of six is the lower gave the observed wetting in 50 of 59 pairs, and wrongly said 'wets' in 9 and 'does not wet' in 0, while guessing that metals alone are wetted gets 50. No nitride, silica or passivated face was among these. The search can miss a form's lowest cluster, and the slab, its mesh or a sheet's cell can be too small. A search of twice the effort from another seed, on 25 random pairs whose surface mostly stays intact, ended over 0.1 eV lower for 8 of 129 structures and as much higher for 1 (by at most 1.2 eV, or 11% of that one's binding against free atoms). It found 6 forms that the first hadn't, and missed 3. With a denser mesh (and a metal one layer thicker) or a wider sheet, the binding per atom of 12 clusters of four against free atoms moved by at most 0.09 eV (2%). Heaped less flat moved by at most 0.11 eV (10% of its mean size), but for one case whose new search missed the lowest heap, by 2.0 eV."], "members": [{"member": "2 atoms", "note": "Its own record lists doubts.", "PBEsol": 0.91, "r²SCAN+rVV10": 0.9, "RPBE": 1.1}, {"member": "3 atoms", "note": "Its own record lists doubts.", "PBEsol": 0.56, "r²SCAN+rVV10": 0.34, "RPBE": 0.38}, {"member": "4 atoms", "note": "Its own record lists doubts.", "PBEsol": 0.45, "r²SCAN+rVV10": 0.57, "RPBE": 0.63}, {"member": "5 atoms", "note": "Its own record lists doubts.", "PBEsol": 0.42, "r²SCAN+rVV10": 0.39, "RPBE": 0.46}, {"member": "6 atoms", "note": "Its own record lists doubts.", "PBEsol": 0.54, "r²SCAN+rVV10": 0.56, "RPBE": 0.41}], "agreement": {"margin": 0.05, "all methods": {"on_each_member's_sign": {"agree": 5, "disagree": 0}, "on_each_pair's_order": {"agree": 4, "disagree": 3, "too_close_to_tell": 3}}, "r²SCAN+rVV10 against PBEsol": {"on_each_member's_sign": {"agree": 5, "disagree": 0}, "on_each_pair's_order": {"agree": 5, "disagree": 1, "too_close_to_tell": 4}, "mean_difference": -0.024, "mean_absolute_difference_as_percent_of_the_mean_size": 13.9, "mean_absolute_difference_in_changes_between_members_as_percent_of_their_mean_size": 67.0}, "RPBE against PBEsol": {"on_each_member's_sign": {"agree": 5, "disagree": 0}, "on_each_pair's_order": {"agree": 4, "disagree": 3, "too_close_to_tell": 3}, "mean_difference": 0.02, "mean_absolute_difference_as_percent_of_the_mean_size": 25.0, "mean_absolute_difference_in_changes_between_members_as_percent_of_their_mean_size": 96.3}}}, {"quantity": "heaped less flat, for the whole cluster (positive if flat is lower), in eV", "methods_and_checks": ["Slab DFT in our DFT code, on the lowest flat and heaped clusters that a search with learned potentials and DFT found. Each semilocal method relaxed those, and any hybrid's or VASP's values are single points. A positive binding is a gain. One that breaks or much stretches a bond of the slab counts as reacted, and is used only where no other was found, or where most clusters react. A cluster is heaped if an atom sits on top of others, or stands over 1.2 Å above one and clearly further from the slab, so an upright one counts. Any other is called flat, and can be tilted, puckered or even three-dimensional. Either may be a saddle. This method missed our own marks against measurements. In r²SCAN+rVV10, dimers' binding on metals had a median error of 47% (0.09 eV; always guessing the measured median gives 34%), too strong in 6 of 14, with the right sign in 10 of 11 changes over 0.1 eV. Lone atoms' binding, nearly all on metals, had a median error of 26% (0.53 eV; always guessing the measured median gives 15%), too strong in 21 of 26, with the right sign in 48 of 62 changes over 0.1 eV. Whether the flat cluster of six is the lower gave the observed wetting in 50 of 59 pairs, and wrongly said 'wets' in 9 and 'does not wet' in 0, while guessing that metals alone are wetted gets 50. No nitride, silica or passivated face was among these. The search can miss a form's lowest cluster, and the slab, its mesh or a sheet's cell can be too small. A search of twice the effort from another seed, on 25 random pairs whose surface mostly stays intact, ended over 0.1 eV lower for 8 of 129 structures and as much higher for 1 (by at most 1.2 eV, or 11% of that one's binding against free atoms). It found 6 forms that the first hadn't, and missed 3. With a denser mesh (and a metal one layer thicker) or a wider sheet, the binding per atom of 12 clusters of four against free atoms moved by at most 0.09 eV (2%). Heaped less flat moved by at most 0.11 eV (10% of its mean size), but for one case whose new search missed the lowest heap, by 2.0 eV."], "members": [{"member": "3 atoms", "note": "Its own record lists doubts.", "PBEsol": 1.22, "r²SCAN+rVV10": 1.09, "RPBE": 0.61}, {"member": "4 atoms", "note": "Its own record lists doubts.", "PBEsol": 0.52, "r²SCAN+rVV10": 0.66, "RPBE": 0.2}, {"member": "5 atoms", "note": "Its own record lists doubts.", "PBEsol": 0.47, "r²SCAN+rVV10": 0.62, "RPBE": 0.18}, {"member": "6 atoms", "note": "Its own record lists doubts.", "PBEsol": 0.7, "r²SCAN+rVV10": 0.85, "RPBE": 0.04}], "agreement": {"margin": 0.05, "all methods": {"on_each_member's_sign": {"agree": 3, "disagree": 0, "too_close_to_tell": 1}, "on_each_pair's_order": {"agree": 3, "disagree": 2, "too_close_to_tell": 1}}, "r²SCAN+rVV10 against PBEsol": {"on_each_member's_sign": {"agree": 4, "disagree": 0}, "on_each_pair's_order": {"agree": 5, "disagree": 0, "too_close_to_tell": 1}, "mean_difference": 0.0775, "mean_absolute_difference_as_percent_of_the_mean_size": 19.6, "mean_absolute_difference_in_changes_between_members_as_percent_of_their_mean_size": 35.0}, "RPBE against PBEsol": {"on_each_member's_sign": {"agree": 3, "disagree": 0, "too_close_to_tell": 1}, "on_each_pair's_order": {"agree": 3, "disagree": 2, "too_close_to_tell": 1}, "mean_difference": -0.47, "mean_absolute_difference_as_percent_of_the_mean_size": 64.6, "mean_absolute_difference_in_changes_between_members_as_percent_of_their_mean_size": 57.6}}}]}